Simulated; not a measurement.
{"material": "P-42₁m BaTe₃(101) on P2₁/c Ba₂TiO₄(001)", "family": "junctions of semiconductors and insulators", "design": {"substrate": "Ba2TiO4", "film": "BaTe3", "fit": 1}, "method": "One abrupt interface between two stoichiometric slabs in vacuum, at 0 K, with the film strained to the substrate. Indices are on the axes of each space group's standard setting. Each crystal was relaxed beforehand in r²SCAN+rVV10 in VASP. The learned potential PET-MAD ranked its faces and endings, and with D3 chose the arrangement, and but for magnetic metals and some other magnets set the film's thinning and inner displacements and each slab's far face, which DFT holds as they are. r²SCAN+rVV10 in our DFT code (PAW, 480 eV, dipole correction) relaxed up to 6 Å on each side of the interface, and the same atoms of each slab alone, for up to three pairs of endings. The values are those of the pair with the highest work of separation less the cost of its two cuts, which is the potential's less what the bare slabs gain in DFT. Band edges are those of the unstrained bulk crystals in HSE06, plus any spin–orbit shift from r²SCAN in VASP, lined up by the atoms' potentials in each slab's middle, and followed to the interface along any field there.", "check_against_measurements": {"summary": "The valence offsets were compared with published measurements on 103 pairs, whatever face was measured, and the conduction offsets on 40, many of them derived from measured gaps. They were 0.91 and 0.93 eV off (root mean square). Half of the valence offsets were within 0.38 eV, but 19 missed by over 1 eV, and the worst by 3.9 eV. Sorted afterwards, those with a face that is said to be made neutral by a partly filled plane, or with a warning of a field, did no better than predicting no change, and those with a gap of over 6 eV were about 1.2 eV off. The work and the dipole are unchecked. About a fifth of the library was added after this comparison: most of its magnets, ordered alloys and semimetals, every crystal of over 24 atoms, and those with Pr, Nd or a noble gas.", "properties": {"valence offset": {"bar": "missed, with a mean error in a change of 0.92 eV, against a bar of 0.35 and 1.76 for predicting no change", "least_change_taken_as_resolved": "0.95 eV"}, "conduction offset": {"bar": "missed, with a mean error in a change of 0.70 eV, against a bar of 0.35 and 1.42 for predicting no change", "least_change_taken_as_resolved": "0.95 eV"}}}, "warnings": ["Only those faces of Ba₂TiO₄ that have small cells were tried, so it may have one of lower energy.", "Nothing tests how far the two crystals would react in time, or whether this interface could be grown. Other faces, endings or oxygen contents can give very different values."], "substrate": {"formula": "Ba2TiO4", "space_group": "P2_1/c", "lattice_lengths_A": [6.095, 7.654, 11.82], "face": "(001)", "cells_in_the_ending": 1, "outer_planes_before_relaxing": "BaO, O at 0.6 Å, BaTiO₂ at 1.3 Å, BaTiO₂ at 2.9 Å", "on_the_relaxed_bare_face": "each element's outermost atom lies at a depth of 0.0 Å for Ba, 0.4 Å for O and 1.1 Å for Ti", "hse06_gap_eV": 5.76, "r2scan_rvv10_gap_without_spin_orbit_coupling_eV": 4.77, "spin_orbit_coupling_included": true, "bare_ionisation_energy_eV": 5.33, "bare_electron_affinity_eV": -0.44}, "film": {"formula": "BaTe3", "space_group": "P-42_1m", "lattice_lengths_A": [7.971, 7.971, 4.426], "face": "(101)", "cells_in_the_ending": 1, "outer_planes_before_relaxing": "Te, Ba at 0.8 Å, Te at 1.2 Å, Te at 1.6 Å", "on_the_relaxed_bare_face": "each element's outermost atom lies at a depth of 0.0 Å for Te and 1.1 Å for Ba", "note": "The lattice lengths are the unstrained crystal's, and the bare levels the strained film's.", "hse06_gap_eV": 1.38, "r2scan_rvv10_gap_without_spin_orbit_coupling_eV": 1.07, "spin_orbit_coupling_included": true, "bare_ionisation_energy_eV": 5.04, "bare_electron_affinity_eV": 3.66}, "fit": "2 cells of BaTe₃(101) on 3 of Ba₂TiO₄(001), with [010] along [010], in 140.0 Å² and 264 atoms; the film is strained by +0.3% and −4.0% in the plane and +1.9% along its normal", "values": {"valence_offset_eV": 2.11, "conduction_offset_eV": -2.27, "work_of_separation_J_per_m2": 0.63, "shortest_distance_across_A": 2.51, "interface_dipole_eV": 1.82, "alignment": "straddling (type I), with the lower conduction edge in BaTe₃ and the higher valence edge in BaTe₃"}, "standard_errors": {}, "definitions": {"valence_offset_eV": "The film's valence edge less the substrate's.", "conduction_offset_eV": "The film's conduction edge less the substrate's.", "work_of_separation_J_per_m2": "The energy to part the interface into two relaxed slabs, with the film still strained.", "shortest_distance_across_A": "The shortest distance between an atom of the substrate and one of the film.", "interface_dipole_eV": "How far joining raises the film's levels against the substrate's, from where a common vacuum level puts them."}, "search": ["the learned potential PET-MAD, with D3's dispersion, relaxed 32 placings, and has a work of separation of 0.65 J/m² for this one", "Ba₂TiO₄ ends, before relaxing and in one cell of its face, in BaO, O at 0.6 Å, BaTiO₂ at 1.3 Å, BaTiO₂ at 2.9 Å", "BaTe₃ ends, before relaxing and in one cell of its face, in Te, Ba at 0.8 Å, Te at 1.2 Å, Te at 1.6 Å"], "other_endings": [], "bonding": "shortest distance across 2.51 Å (Ba–O, the film's atom first); contacts within 1.17 times their covalent radii and 0.7 Å of both atoms' shortest: Ba–O 2.9 per nm² at 2.51–2.71 Å, Te–Ba 5.0 per nm² at 3.31–4.02 Å", "structure": {"cell_A": [[0.0, 7.654, 0.0], [-18.286, 0.0, 0.0], [0.0, 0.0, 57.6]], "symbols": "Ba O O Ti Ba O O O O Ba Ti O O Ba Ba O O Ti Ba O O O O Ba Ti O O Ba Ba O O Ti Ba O O O O Ba Ti O O Ba Ba O O Ti Ba O O O O Ba Ti O O Ba Ba O O Ti Ba O O O O Ba Ti O O Ba Ba O O Ti Ba O O O O Ba Ti O O Ba Ba O O Ti Ba O O O O Ba Ti O O Ba Ba O O Ti Ba O O O O Ba Ti O O Ba Ba O O Ti Ba O O O O Ba Ti O O Ba Ba O O Ti Ba O O O O Ba Ti O O Ba Ba O O Ti Ba O O O O Ba Ti O O Ba Ba O O Ti Ba O O O O Ba Ti O O Ba Te Ba Te Te Te Te Ba Te Te Ba Te Te Te Te Ba Te Te Ba Te Te Te Te Ba Te Te Ba Te Te Te Te Ba Te Te Ba Te Te Te Te Ba Te Te Ba Te Te Te Te Ba Te Te Ba Te Te Te Te Ba Te Te Ba Te Te Te Te Ba Te Te Ba Te Te Te Te Ba Te Te Ba Te Te Te Te Ba Te Te Ba Te Te Te Te Ba Te Te Ba Te Te Te Te Ba Te", "substrate_atoms": 168, "positions_from_the_learned_potential_A": [[-6.02, 3.53, 6.54], [-7.68, 1.7, 6.95], [-10.68, 1.34, 7.06], [-9.23, 2.2, 7.68], [-9.34, 6.55, 7.75], [-6.74, 5.92, 7.63], [-9.59, 4.0, 7.56], [-6.09, 3.62, 9.23], [-9.06, 1.5, 9.38], [-6.31, 1.07, 9.22], [-6.41, 5.39, 9.31], [-11.01, 6.27, 9.88], [-7.85, 5.86, 10.34], [-9.69, 3.82, 10.61], [-9.46, 0.0, 11.68], [-11.25, 2.03, 11.8], [-8.1, 2.49, 12.31], [-6.57, 1.69, 12.89], [-6.73, 5.03, 12.97], [-10.15, 5.21, 12.99], [-6.85, 7.57, 13.05], [-9.56, 0.08, 14.47], [-6.26, 2.44, 14.53], [-9.67, 2.62, 14.55], [-9.84, 5.97, 14.63], [-8.31, 5.17, 15.21], [-11.25, 5.62, 15.72], [-6.95, 7.65, 15.84], [-6.72, 3.82, 16.92], [-8.52, 1.79, 17.04], [-11.46, 1.34, 17.55], [-9.93, 2.14, 18.13], [-10.1, 6.45, 18.21], [-7.41, 6.27, 18.23], [-10.21, 3.91, 18.29], [-6.83, 3.74, 19.71], [-9.62, 1.38, 19.77], [-6.94, 1.21, 19.79], [-7.11, 5.51, 19.86], [-11.67, 6.31, 20.45], [-8.52, 5.86, 20.96], [-10.31, 3.83, 21.08], [-10.11, 0.0, 22.18], [-11.9, 2.02, 22.2], [-8.75, 2.46, 22.95], [-7.24, 1.54, 23.46], [-7.37, 4.92, 23.49], [-10.9, 5.35, 23.4], [-7.59, 7.43, 23.56], [-10.32, 0.13, 25.1], [-6.86, 2.06, 25.13], [-10.26, 2.69, 25.24], [-10.62, 6.0, 25.08], [-9.08, 5.17, 25.52], [-12.15, 5.53, 25.98], [-7.8, 7.3, 26.37], [-18.22, 3.53, 6.54], [-1.58, 1.7, 6.95], [-4.59, 1.34, 7.06], [-3.14, 2.2, 7.68], [-3.24, 6.55, 7.75], [-0.65, 5.92, 7.63], [-3.5, 4.0, 7.56], [-18.28, 3.62, 9.23], [-2.96, 1.5, 9.38], [-0.22, 1.07, 9.22], [-0.32, 5.39, 9.31], [-4.91, 6.27, 9.88], [-1.76, 5.86, 10.34], [-3.6, 3.82, 10.61], [-3.36, 0.0, 11.68], [-5.16, 2.03, 11.8], [-2.0, 2.49, 12.31], [-0.47, 1.69, 12.89], [-0.64, 5.03, 12.97], [-4.05, 5.21, 12.99], [-0.75, 7.57, 13.05], [-3.47, 0.08, 14.47], [-0.17, 2.44, 14.53], [-3.58, 2.62, 14.55], [-3.75, 5.97, 14.63], [-2.21, 5.17, 15.21], [-5.16, 5.62, 15.72], [-0.86, 7.65, 15.84], [-0.63, 3.82, 16.92], [-2.42, 1.79, 17.04], [-5.37, 1.34, 17.55], [-3.83, 2.14, 18.13], [-4.0, 6.45, 18.21], [-1.32, 6.27, 18.23], [-4.11, 3.91, 18.29], [-0.73, 3.74, 19.71], [-3.53, 1.38, 19.77], [-0.84, 1.21, 19.79], [-1.01, 5.51, 19.86], [-5.57, 6.31, 20.45], [-2.42, 5.86, 20.96], [-4.22, 3.83, 21.08], [-3.97, 7.62, 22.17], [-5.83, 1.99, 22.39], [-2.69, 2.46, 22.78], [-1.18, 1.61, 23.36], [-1.25, 5.0, 23.66], [-4.64, 5.24, 23.59], [-1.42, 7.49, 23.42], [-3.89, 0.17, 25.05], [-0.91, 2.23, 25.02], [-4.27, 2.66, 24.96], [-4.39, 6.09, 25.21], [-3.07, 5.18, 26.04], [-5.8, 5.76, 26.28], [-1.41, 7.61, 26.41], [-12.12, 3.53, 6.54], [-13.77, 1.7, 6.95], [-16.78, 1.34, 7.06], [-15.33, 2.2, 7.68], [-15.43, 6.55, 7.75], [-12.84, 5.92, 7.63], [-15.69, 4.0, 7.56], [-12.19, 3.62, 9.23], [-15.16, 1.5, 9.38], [-12.41, 1.07, 9.22], [-12.51, 5.39, 9.31], [-17.1, 6.27, 9.88], [-13.95, 5.86, 10.34], [-15.79, 3.82, 10.61], [-15.55, 0.0, 11.68], [-17.35, 2.03, 11.8], [-14.2, 2.49, 12.31], [-12.66, 1.69, 12.89], [-12.83, 5.03, 12.97], [-16.24, 5.21, 12.99], [-12.94, 7.57, 13.05], [-15.66, 0.08, 14.47], [-12.36, 2.44, 14.53], [-15.77, 2.62, 14.55], [-15.94, 5.97, 14.63], [-14.4, 5.17, 15.21], [-17.35, 5.62, 15.72], [-13.05, 7.65, 15.84], [-12.82, 3.82, 16.92], [-14.61, 1.79, 17.04], [-17.56, 1.34, 17.55], [-16.02, 2.14, 18.13], [-16.19, 6.45, 18.21], [-13.51, 6.27, 18.23], [-16.3, 3.91, 18.29], [-12.92, 3.74, 19.71], [-15.72, 1.38, 19.77], [-13.04, 1.21, 19.79], [-13.2, 5.51, 19.86], [-17.77, 6.31, 20.45], [-14.61, 5.86, 20.96], [-16.41, 3.83, 21.08], [-16.15, 0.02, 22.16], [-17.99, 2.09, 22.39], [-14.8, 2.52, 22.74], [-13.28, 1.72, 23.33], [-13.53, 5.02, 23.54], [-16.56, 5.33, 23.5], [-13.59, 7.61, 23.52], [-16.2, 0.25, 25.05], [-12.95, 2.41, 25.0], [-16.61, 2.81, 24.79], [-16.53, 6.12, 25.17], [-15.08, 5.36, 26.0], [-18.16, 5.72, 25.75], [-13.65, 0.12, 26.13], [-3.31, 6.56, 51.06], [-15.36, 0.38, 49.86], [-15.72, 4.18, 49.53], [-0.27, 1.97, 49.48], [-17.91, 5.86, 49.04], [-2.45, 0.33, 48.83], [-2.64, 4.29, 48.29], [-14.95, 2.66, 47.32], [-14.38, 6.47, 46.95], [-17.56, 0.45, 46.22], [-17.75, 4.27, 45.76], [-2.32, 2.05, 45.43], [-1.68, 5.84, 45.09], [-13.69, 0.46, 44.8], [-13.98, 4.29, 44.29], [-17.13, 2.73, 43.51], [-16.5, 6.55, 43.07], [-1.35, 0.45, 42.31], [-1.6, 4.29, 41.81], [-13.62, 2.05, 41.49], [-3.84, 5.84, 41.15], [-15.85, 0.46, 40.85], [-16.14, 4.29, 40.35], [-1.0, 2.73, 39.57], [-0.37, 6.55, 39.13], [-3.51, 0.45, 38.36], [-3.76, 4.29, 37.87], [-15.78, 2.05, 37.54], [-15.14, 5.84, 37.21], [-18.0, 0.46, 36.91], [-0.01, 4.29, 36.4], [-3.15, 2.73, 35.63], [-2.53, 6.55, 35.19], [-14.81, 0.45, 34.42], [-15.05, 4.29, 33.92], [-17.93, 2.05, 33.6], [-17.33, 5.78, 33.33], [-1.89, 0.45, 32.96], [-2.11, 4.2, 32.37], [-14.37, 2.63, 31.66], [-13.73, 6.32, 31.53], [-17.13, 0.39, 30.73], [-16.92, 4.12, 30.02], [-2.04, 2.19, 29.26], [-0.96, 5.65, 29.39], [-4.26, 0.52, 29.2], [-4.43, 4.72, 28.35], [-16.41, 2.22, 28.02], [-12.46, 6.56, 51.06], [-6.21, 0.38, 49.86], [-6.58, 4.18, 49.53], [-9.41, 1.97, 49.48], [-8.76, 5.86, 49.04], [-11.59, 0.33, 48.83], [-11.78, 4.29, 48.29], [-5.8, 2.66, 47.32], [-5.24, 6.47, 46.95], [-8.42, 0.45, 46.22], [-8.61, 4.27, 45.76], [-11.47, 2.05, 45.43], [-10.83, 5.84, 45.09], [-4.55, 0.46, 44.8], [-4.84, 4.29, 44.29], [-7.99, 2.73, 43.51], [-7.36, 6.55, 43.07], [-10.5, 0.45, 42.31], [-10.74, 4.29, 41.81], [-4.48, 2.05, 41.49], [-12.98, 5.84, 41.15], [-6.71, 0.46, 40.85], [-6.99, 4.29, 40.35], [-10.14, 2.73, 39.57], [-9.52, 6.55, 39.13], [-12.65, 0.45, 38.36], [-12.9, 4.29, 37.87], [-6.63, 2.05, 37.54], [-5.99, 5.84, 37.21], [-8.86, 0.46, 36.91], [-9.15, 4.29, 36.4], [-12.3, 2.73, 35.63], [-11.67, 6.55, 35.19], [-5.66, 0.45, 34.42], [-5.91, 4.29, 33.92], [-8.79, 2.05, 33.6], [-8.15, 5.87, 33.31], [-11.0, 0.42, 32.97], [-11.07, 4.21, 32.1], [-5.28, 2.75, 31.67], [-4.64, 6.5, 31.38], [-7.91, 0.64, 30.6], [-7.88, 4.33, 30.01], [-10.99, 2.06, 29.11], [-10.0, 5.95, 29.14], [-13.29, 0.53, 29.52], [-13.5, 4.4, 27.82], [-7.34, 2.86, 27.7]], "relaxed_positions_A": [[-6.02, 3.53, 6.54], [-7.68, 1.7, 6.95], [-10.68, 1.34, 7.06], [-9.23, 2.2, 7.68], [-9.34, 6.55, 7.75], [-6.74, 5.92, 7.63], [-9.59, 4.0, 7.56], [-6.09, 3.62, 9.23], [-9.06, 1.5, 9.38], [-6.31, 1.07, 9.22], [-6.41, 5.39, 9.31], [-11.01, 6.27, 9.88], [-7.85, 5.86, 10.34], [-9.69, 3.82, 10.61], [-9.46, 0.0, 11.68], [-11.25, 2.03, 11.8], [-8.1, 2.49, 12.31], [-6.57, 1.69, 12.89], [-6.73, 5.03, 12.97], [-10.15, 5.21, 12.99], [-6.85, 7.57, 13.05], [-9.56, 0.08, 14.47], [-6.26, 2.44, 14.53], [-9.67, 2.62, 14.55], [-9.84, 5.97, 14.63], [-8.31, 5.17, 15.21], [-11.25, 5.62, 15.72], [-6.95, 7.65, 15.84], [-6.72, 3.82, 16.92], [-8.52, 1.79, 17.04], [-11.46, 1.34, 17.55], [-9.93, 2.14, 18.13], [-10.1, 6.45, 18.21], [-7.41, 6.27, 18.23], [-10.21, 3.91, 18.29], [-6.83, 3.74, 19.71], [-9.62, 1.38, 19.77], [-6.94, 1.21, 19.79], [-7.11, 5.51, 19.86], [-11.67, 6.31, 20.45], [-8.52, 5.86, 20.96], [-10.31, 3.83, 21.08], [-10.12, 0.01, 22.17], [-11.88, 2.07, 22.29], [-8.74, 2.48, 22.94], [-7.24, 1.54, 23.45], [-7.37, 4.93, 23.44], [-10.89, 5.33, 23.37], [-7.6, 7.43, 23.53], [-10.35, 0.12, 25.07], [-6.85, 2.03, 25.12], [-10.26, 2.7, 25.17], [-10.62, 5.98, 25.05], [-9.06, 5.17, 25.47], [-12.14, 5.47, 25.93], [-7.79, 7.29, 26.34], [-18.22, 3.53, 6.54], [-1.58, 1.7, 6.95], [-4.59, 1.34, 7.06], [-3.14, 2.2, 7.68], [-3.24, 6.55, 7.75], [-0.65, 5.92, 7.63], [-3.5, 4.0, 7.56], [-18.28, 3.62, 9.23], [-2.96, 1.5, 9.38], [-0.22, 1.07, 9.22], [-0.32, 5.39, 9.31], [-4.91, 6.27, 9.88], [-1.76, 5.86, 10.34], [-3.6, 3.82, 10.61], [-3.36, 0.0, 11.68], [-5.16, 2.03, 11.8], [-2.0, 2.49, 12.31], [-0.47, 1.69, 12.89], [-0.64, 5.03, 12.97], [-4.05, 5.21, 12.99], [-0.75, 7.57, 13.05], [-3.47, 0.08, 14.47], [-0.17, 2.44, 14.53], [-3.58, 2.62, 14.55], [-3.75, 5.97, 14.63], [-2.21, 5.17, 15.21], [-5.16, 5.62, 15.72], [-0.86, 7.65, 15.84], [-0.63, 3.82, 16.92], [-2.42, 1.79, 17.04], [-5.37, 1.34, 17.55], [-3.83, 2.14, 18.13], [-4.0, 6.45, 18.21], [-1.32, 6.27, 18.23], [-4.11, 3.91, 18.29], [-0.73, 3.74, 19.71], [-3.53, 1.38, 19.77], [-0.84, 1.21, 19.79], [-1.01, 5.51, 19.86], [-5.57, 6.31, 20.45], [-2.42, 5.86, 20.96], [-4.22, 3.83, 21.08], [-3.97, 7.61, 22.17], [-5.8, 1.99, 22.4], [-2.68, 2.44, 22.76], [-1.16, 1.61, 23.35], [-1.27, 4.98, 23.65], [-4.65, 5.23, 23.59], [-1.37, 7.48, 23.42], [-3.86, 0.15, 25.05], [-0.91, 2.24, 25.0], [-4.27, 2.65, 24.91], [-4.38, 6.07, 25.22], [-3.06, 5.14, 26.0], [-5.77, 5.78, 26.34], [-1.38, 7.61, 26.37], [-12.12, 3.53, 6.54], [-13.77, 1.7, 6.95], [-16.78, 1.34, 7.06], [-15.33, 2.2, 7.68], [-15.43, 6.55, 7.75], [-12.84, 5.92, 7.63], [-15.69, 4.0, 7.56], [-12.19, 3.62, 9.23], [-15.16, 1.5, 9.38], [-12.41, 1.07, 9.22], [-12.51, 5.39, 9.31], [-17.1, 6.27, 9.88], [-13.95, 5.86, 10.34], [-15.79, 3.82, 10.61], [-15.55, 0.0, 11.68], [-17.35, 2.03, 11.8], [-14.2, 2.49, 12.31], [-12.66, 1.69, 12.89], [-12.83, 5.03, 12.97], [-16.24, 5.21, 12.99], [-12.94, 7.57, 13.05], [-15.66, 0.08, 14.47], [-12.36, 2.44, 14.53], [-15.77, 2.62, 14.55], [-15.94, 5.97, 14.63], [-14.4, 5.17, 15.21], [-17.35, 5.62, 15.72], [-13.05, 7.65, 15.84], [-12.82, 3.82, 16.92], [-14.61, 1.79, 17.04], [-17.56, 1.34, 17.55], [-16.02, 2.14, 18.13], [-16.19, 6.45, 18.21], [-13.51, 6.27, 18.23], [-16.3, 3.91, 18.29], [-12.92, 3.74, 19.71], [-15.72, 1.38, 19.77], [-13.04, 1.21, 19.79], [-13.2, 5.51, 19.86], [-17.77, 6.31, 20.45], [-14.61, 5.86, 20.96], [-16.41, 3.83, 21.08], [-16.16, 0.02, 22.15], [-17.97, 2.1, 22.38], [-14.79, 2.52, 22.75], [-13.28, 1.73, 23.37], [-13.54, 5.02, 23.48], [-16.57, 5.32, 23.47], [-13.57, 7.62, 23.49], [-16.22, 0.22, 25.04], [-13.0, 2.39, 25.07], [-16.6, 2.8, 24.78], [-16.54, 6.09, 25.15], [-15.07, 5.31, 25.94], [-18.16, 5.66, 25.74], [-13.65, 0.04, 26.11], [-3.32, 6.54, 51.1], [-15.36, 0.35, 49.91], [-15.73, 4.15, 49.58], [-0.27, 1.95, 49.52], [-17.91, 5.84, 49.09], [-2.45, 0.3, 48.88], [-2.64, 4.26, 48.34], [-14.95, 2.64, 47.36], [-14.39, 6.44, 47.0], [-17.56, 0.43, 46.27], [-17.76, 4.25, 45.81], [-2.33, 2.02, 45.48], [-1.69, 5.81, 45.14], [-13.7, 0.43, 44.84], [-13.99, 4.26, 44.34], [-17.13, 2.7, 43.56], [-16.51, 6.52, 43.12], [-1.36, 0.43, 42.36], [-1.61, 4.27, 41.86], [-13.63, 2.02, 41.54], [-3.84, 5.81, 41.2], [-15.85, 0.43, 40.9], [-16.14, 4.26, 40.39], [-1.0, 2.7, 39.62], [-0.38, 6.52, 39.18], [-3.51, 0.43, 38.41], [-3.76, 4.27, 37.91], [-15.78, 2.02, 37.59], [-15.14, 5.81, 37.25], [-18.01, 0.43, 36.96], [-0.01, 4.26, 36.45], [-3.16, 2.7, 35.67], [-2.53, 6.52, 35.24], [-14.81, 0.43, 34.47], [-15.06, 4.27, 33.97], [-17.94, 2.02, 33.65], [-17.32, 5.77, 33.37], [-1.89, 0.45, 33.03], [-2.13, 4.23, 32.41], [-14.42, 2.65, 31.71], [-13.79, 6.37, 31.44], [-17.18, 0.37, 30.76], [-17.0, 4.05, 30.02], [-1.98, 2.09, 29.38], [-0.96, 5.66, 29.38], [-4.22, 0.49, 29.16], [-4.36, 4.68, 28.34], [-16.46, 2.16, 28.02], [-12.46, 6.54, 51.1], [-6.22, 0.35, 49.91], [-6.59, 4.15, 49.58], [-9.42, 1.95, 49.52], [-8.77, 5.84, 49.09], [-11.6, 0.3, 48.88], [-11.78, 4.26, 48.34], [-5.81, 2.64, 47.36], [-5.24, 6.44, 47.0], [-8.42, 0.43, 46.27], [-8.62, 4.25, 45.81], [-11.47, 2.02, 45.48], [-10.83, 5.81, 45.14], [-4.56, 0.43, 44.84], [-4.84, 4.26, 44.34], [-7.99, 2.7, 43.56], [-7.37, 6.52, 43.12], [-10.5, 0.43, 42.36], [-10.75, 4.27, 41.86], [-4.49, 2.02, 41.54], [-12.99, 5.81, 41.2], [-6.71, 0.43, 40.9], [-7.0, 4.26, 40.39], [-10.15, 2.7, 39.62], [-9.52, 6.52, 39.18], [-12.66, 0.43, 38.41], [-12.9, 4.27, 37.91], [-6.64, 2.02, 37.59], [-6.0, 5.81, 37.25], [-8.87, 0.43, 36.96], [-9.15, 4.26, 36.45], [-12.3, 2.7, 35.67], [-11.68, 6.52, 35.24], [-5.67, 0.43, 34.47], [-5.92, 4.27, 33.97], [-8.8, 2.02, 33.65], [-8.14, 5.85, 33.35], [-11.02, 0.43, 33.03], [-11.13, 4.25, 32.22], [-5.29, 2.73, 31.72], [-4.68, 6.52, 31.35], [-7.93, 0.59, 30.62], [-7.93, 4.28, 30.04], [-10.96, 2.06, 29.27], [-10.04, 5.91, 29.17], [-13.3, 0.58, 29.49], [-13.48, 4.24, 27.66], [-7.34, 2.85, 27.72]], "largest_force_eV_per_A": 0.016}, "run_times": ["structure search with the learned potential PET-MAD and D3 (264 atoms): 619 s on 16 vCPUs (AMD EPYC).", "r²SCAN+rVV10 potentials and edges of a bulk crystal in our DFT code, 2 runs (8 to 28 atoms): 6 to 15 s each on 16 vCPUs (AMD EPYC).", "HSE06 band edges of a bulk crystal in our DFT code (28 atoms): 9 s on 60 vCPUs (AMD EPYC).", "HSE06 band edges of a bulk crystal in our DFT code (8 atoms): 32 s on 16 vCPUs (Intel Xeon).", "r²SCAN+rVV10 relaxation of a slab in our DFT code, 4 runs (96 to 264 atoms): 141 to 4,428 s each on 16 vCPUs (Intel Xeon).", "r²SCAN+rVV10 single point of a slab in our DFT code (264 atoms): 688 s on 60 vCPUs (Intel Xeon).", "r²SCAN+rVV10 single point of a slab in our DFT code, 2 runs (96 to 168 atoms): 271 to 456 s each on 16 vCPUs (Intel Xeon)."]}